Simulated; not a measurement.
{"reaction": "ScCl3 + N2H4 → Sc(NH2NH)Cl2 + HCl", "what": "Protolysis in the gas: the NH2NH of N2H4 takes the place of Cl on Sc, and that leaves with its H.", "about": "One reaction of two uncharged molecules in the gas. The first is a precursor for atomic layer or chemical vapour deposition, a fragment of one or the product of its earlier exchanges, and the other a co-reactant, etchant, by-product or radical that it may meet. Such reactions run where doses overlap, and are only analogues of those on a surface. The reaction was listed by rule, so the same pair may react faster in another way, and its molecules may never have been made. Each is taken as a monomer, though some, such as BH3 and many of Al's, dimerise. Formulas show which atoms are joined, and no multiple bonds.", "method": {"program": "PySCF 2.15.1, in Gaussian basis sets with density fitting. Elements beyond Kr have scalar-relativistic core potentials, and lighter ones no relativity.", "search": "The learned potential OrbMol-v2 searched each molecule's shapes, conformers and spins. It sought the path from random guesses with the bonds half made, and by drawing the free molecules together, and followed each saddle down on both sides. Isomers of one complex are taken to interconvert freely.", "structures": "The lowest few forms of each molecule and the lowest path's saddles were relaxed in ωB97X-D3(BJ), in def2-TZVP with def2-SVP on C and H. So were that path's intermediates, and the reactants' complex and the deepest one where the potential binds them by over 34 kJ/mol, in one whole spin. That functional also gave the harmonic vibrations (by finite differences), the dipoles, the Mayer bond orders and the Hirshfeld charges, whose free atoms are spherical, spin-restricted Hartree–Fock ones.", "energies": "Single points on those structures in def2-TZVPD, with no counterpoise correction. ωB97M-V is the main method, and each molecule has the spin that is lowest in it. Open shells are unrestricted, and so is a singlet saddle, pair's complex or molecule with a partly filled d shell, where ωB97X-D3(BJ) finds that lower. Those states were tested for stability only in that functional, from which the others start. The d⁰ molecules of Cr, Ru and Os were tested too, unless a doubt says otherwise, but are taken as open shells only where all four functionals prefer that by 8 kJ/mol or more, since exact exchange favours it. Other singlet molecules are restricted and untested. r²SCAN has no exact exchange, and usually puts barriers too low. Spin–orbit coupling is left out, but for the levels of free O, OH and halogen atoms, which are from separate first-order PBE0 runs in our DFT code.", "CCSD(T)": "On restricted Hartree–Fock orbitals with a frozen core, in def2-TZVPP, plus MP2's change on going to def2-QZVPP. It isn't extrapolated to a complete basis. Transition metals' outer s and p shells, and the d shells of Ga to Br and In to I, are correlated in these valence bases with no counterpoise correction, which overbinds their saddles and complexes (by up to 26 kJ/mol, or 39%, in a few tests in MP2).", "thermal_terms": "Ideal gases at 1 bar, of rigid rotors with unscaled harmonic vibrations, each in one conformer. The entropy of modes under about 100 cm⁻¹ is damped by Grimme's formula. All the methods share these terms.", "rates": "Transition-state theory from the free reactants over each saddle, with Eckart's tunnelling. That is in series with their meeting, as hard spheres 5 Å across, and with the products' parting, by detailed balance with such a meeting (or for a single product, with its falling apart at kT/h). They're forward rates, in the limit of high pressure, with any complex in a steady state. An error of 10 kJ/mol changes one eightfold at 300 °C. The shared entropies' error can be tenfold too, and isn't in the spread."}, "known_errors": ["Against measurements on small molecules, ωB97M-V missed three of our five marks. Its reaction enthalpies are off by 7 kJ/mol on average (8%) in 27 cases with no transition metal, which passed, and by 20 (24%) in 14 with one, which missed. Its 16 rates of abstraction are off threefold on average, which passed. Its 12 other rates are off twentyfold, and their changes between like cases by 106%, which missed. The worst are its only two of transition metals: Ti(NMe2)4 with NH3 is ten million times too slow, for no known reason, and Fe(CO)4 with H2, which changes spin, 20,000 times too fast. Its 20 activation energies are off by 7 kJ/mol (42%), which missed. In that order CCSD(T), which lacks that Ti case, is off by 6%, 16%, elevenfold, eightfold and 21%. Four more cases have no calculated rate. Nearly all the rates are of silanes and germanes, and none is of Mo, W, Ru, Rh or Ir, nor of an exchange between centres, a silylation, an addition to an oxo or a transfer of O.", "In 47 random cases with a rate, most of them small, a separate search from other random starts gave one over ten times higher in 1 (2%), by 300,000 times, and over ten times lower in 2.", "DFT refines only the potential's lowest saddle for a stage, unless that fails. "], "molecules": {"ScCl3": {"spin": "singlet", "reacting_bonds": ["Sc–Cl 2.27 Å, order 1.09"], "charges_e": ["Sc +0.70"], "dipole_D": 0.01, "symmetry_number": 6}, "N2H4": {"spin": "singlet", "reacting_bonds": ["H–N 1.02 Å, order 0.99"], "dipole_D": 2.04, "symmetry_number": 2}, "Sc(NH2NH)Cl2": {"spin": "singlet", "reacting_bonds": ["Sc–N 1.95 Å, order 0.82; summed over that group's 2 donor atoms, 1.28"], "charges_e": ["Sc +0.62"], "dipole_D": 5.6, "symmetry_number": 1}, "HCl": {"spin": "singlet", "reacting_bonds": ["H–Cl 1.28 Å, order 0.99"], "dipole_D": 1.26, "symmetry_number": 1}}, "reaction_enthalpy_at_298_K_kJ_mol": {"ωB97M-V": 20.0, "PW6B95-D3(BJ)": 22.9, "PBE0-D3(BJ)": 23.1, "r²SCAN-D4": 22.0, "CCSD(T)": 15.3, "range": "7.8 kJ/mol, 38% of their mean size", "signs": "agree"}, "of_which_zero_point_kJ_mol": -13.0, "reaction_entropy_at_298_K_J_mol_K": -9.0, "ωB97M-V_reaction_free_energy_at_1_bar_kJ_mol": {"100 °C": 23.4, "200 °C": 24.1, "300 °C": 24.7, "400 °C": 25.1}, "paths": [{"whole_spin": "singlet", "tries": 224, "path": "The lowest found. A lower one may exist.", "stages": [{"saddle_between": "the reactants' complex and the products' complex, by descents in DFT", "imaginary_mode_cm-1": "77i", "enthalpy_over_the_free_reactants_at_298_K_kJ_mol": {"ωB97M-V": -19.1, "PW6B95-D3(BJ)": -15.3, "PBE0-D3(BJ)": -18.8, "r²SCAN-D4": -23.9, "CCSD(T)": -27.0, "range": "11.7 kJ/mol, 56% of their mean size", "signs": "agree"}, "of_which_zero_point_kJ_mol": -7.8, "entropy_at_298_K_J_mol_K": -154.7, "parting": ["Sc–Cl 2.68 Å, order 0.36", "H–N 2.02 Å, order 0.04"], "forming": ["Sc–N 2.01 Å, order 0.76; summed over that group's 2 donor atoms, 1.21", "H–Cl 1.31 Å, order 0.88"], "charge_on_the_first_reactants_atoms_e": -0.1, "structure_Å": "Sc 0.00 0.00 0.00; Cl -0.36 2.10 0.92; Cl -1.66 0.32 -2.07; Cl 2.07 -0.74 -0.71; N -1.38 -1.42 0.38; H -2.23 -0.33 -1.09; H -1.72 -2.36 0.23; N -0.68 -1.28 1.62; H -0.13 -2.09 1.88; H -1.27 -0.97 2.39"}], "lowest_complexes_found": [{"what": "the reactants' complex", "enthalpy_over_the_free_reactants_at_298_K_kJ_mol": {"ωB97M-V": -157.6, "PW6B95-D3(BJ)": -152.7, "PBE0-D3(BJ)": -157.6, "r²SCAN-D4": -160.7, "range": "8.0 kJ/mol, 5% of their mean size", "signs": "agree"}, "entropy_at_298_K_J_mol_K": -149.3, "parting": ["Sc–Cl 2.31 Å, order 0.99", "H–N 1.02 Å, order 0.98"], "forming": ["Sc–N 2.22 Å, order 0.49; summed over that group's 2 donor atoms, 0.54", "H–Cl 2.82 Å, order 0.03"], "charge_on_the_first_reactants_atoms_e": -0.31}]}], "rates": {"°C": [100, 200, 300, 400], "log10_rate_constant_cm3_per_molecule_and_s": {"ωB97M-V": [-12.7, -12.4, -12.4, -12.5], "PW6B95-D3(BJ)": [-13.1, -12.8, -12.8, -12.8], "PBE0-D3(BJ)": [-13.1, -12.6, -12.5, -12.5], "r²SCAN-D4": [-13.0, -12.3, -12.2, -12.2], "CCSD(T)": [-12.0, -11.7, -11.8, -11.9], "range": [1.1, 1.1, 1.0, 0.9]}, "ωB97M-V_log10_chance_per_collision": [-3.4, -3.1, -3.2, -3.3], "ωB97M-V_limited_at_300_°C_by": "a saddle", "ωB97M-V_tunnelling_factor_at_the_highest_saddle": [1.0, 1.0, 1.0, 1.0]}, "doubts": ["Some of these results are doubtful; see the notes after them."], "notes_on_the_results": {"doubts": ["Its highest saddle lies below the free reactants in electronic energy, where transition-state theory overstates the rate. No barrier was sought on the way into the complex before it.", "At 100 °C and 1 bar a complex's free energy in ωB97M-V is 101 kJ/mol under both the free reactants' and the products'. So once collisions have cooled it the pair can be held there, and the products may come far more slowly than this rate, which counts only free reactants."]}, "run_times": ["search over shapes, conformers and spins, with the learned potential OrbMol-v2, 4 runs (2 to 8 atoms): 10 to 21 s each on 4 vCPUs (AMD EPYC).", "ωB97X-D3(BJ) relaxations and vibrations, and single points in four functionals, in PySCF, 2 runs (4 to 8 atoms): 77 to 177 s each on 8 vCPUs (AMD EPYC, Intel Xeon).", "ωB97X-D3(BJ) relaxations and vibrations, and single points in four functionals, in PySCF, 2 runs (2 to 6 atoms): 8 to 35 s each on 4 vCPUs (AMD EPYC).", "search for a reaction's path, with the learned potential OrbMol-v2, 2 runs (10 atoms): 259 to 337 s each on 16 vCPUs (AMD EPYC).", "ωB97X-D3(BJ) saddle search and vibrations, and single points in four functionals, in PySCF (10 atoms): 1,173 s on 8 vCPUs (AMD EPYC).", "ωB97X-D3(BJ) relaxation of a complex, its vibrations, and single points in four functionals, in PySCF (10 atoms): 376 s on 8 vCPUs (AMD EPYC).", "CCSD(T) in a triple-zeta basis, and MP2 in that and a quadruple-zeta one, in PySCF (10 atoms): 733 s on 16 vCPUs (AMD EPYC).", "CCSD(T) in a triple-zeta basis, and MP2 in that and a quadruple-zeta one, in PySCF, 2 runs (4 to 8 atoms): 182 to 939 s each on 8 vCPUs (AMD EPYC).", "CCSD(T) in a triple-zeta basis, and MP2 in that and a quadruple-zeta one, in PySCF, 2 runs (2 to 6 atoms): 4 to 22 s each on 4 vCPUs (AMD EPYC)."]}